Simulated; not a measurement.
{"formula": "HfGe(BO3)2", "space_group": "R-3", "property": "phonon spectrum", "method": {"name": "harmonic phonons by finite displacements in r²SCAN", "program": "Our DFT code for the forces and phonopy 4.13 for the interpolation, with our own scripts for the force constants and sums", "known_error": "In our tests of r²SCAN, 11 of 136 crystals with a measured structure had an imaginary mode, and in 7 crystals whose lowest mode was at 20i to 73i cm⁻¹, VASP's lay within 9 cm⁻¹ of it."}, "notes": ["The force constants are from frozen waves at 8 distinct wavevectors, on a superlattice that is at least 15 Å across.", "The LO–TO splitting is from Born charges and ε∞ found by perturbation theory in our DFT code with r²SCAN.", "The optical frequencies at Γ are without the shift of the longitudinal modes.", "The zone's boundary is listed only where a wave doubles the cell.", "The dispersion's lines are in the reciprocal axes of the conventional cell, and run from Γ up to the wave that doubles the primitive cell. A point with * is interpolated, which is least sure for the lowest branches, and can make a real mode imaginary. At ζ = 0 the longitudinal modes have their shift for that direction.", "A negative frequency is an imaginary one.", "Wavevectors q are in the reciprocal axes of the conventional cell.", "The values leave out spin–orbit coupling.", "The remaining notes are on the crystal's structure and ground state.", "The gap in r²SCAN is typically 20 to 30% too narrow, by our tests."], "caution": "Some of these results are doubtful; see the notes after them.", "structure": {"cell": {"a": 4.923, "c": 15.9}, "sites": [["Ge", "3a", 0, 0, 0], ["Hf", "3b", 0, 0, 0.5], ["B", "6c", 0, 0, 0.2444], ["O", "18f", 0.0383, 0.4058, 0.9108]], "relaxed_in": "r²SCAN", "starting_structure": "a guess, made by putting other elements into a known structure and scaling its cell"}, "values": {"has_imaginary_modes": true, "most_imaginary_frequency_cm-1": -128, "most_imaginary_at": "q = (0, 1/2, 1)", "highest_frequency_cm-1": 1364, "optical_frequencies_at_gamma_cm-1": [-93, -37, -37, 149, 149, 178, 202, 202, 257, 257, 257, 264, 385, 385, 447, 595, 595, 629, 629, 696, 725, 953, 976, 1205, 1205, 1240, 1240], "highest_longitudinal_frequency_at_gamma_cm-1": 1364, "frequencies_at_zone_boundary_cm-1": {"q = (0, 1/2, 1)": [-128, -86, 37, 73, 103, 131, 174, 180, 191, 203, 210, 250, 272, 296, 336, 339, 372, 415, 583, 603, 620, 663, 709, 710, 955, 964, 1223, 1231, 1241, 1353], "q = (1/2, 0, 1/2)": [-49, 56, 83, 100, 131, 144, 157, 181, 193, 216, 226, 261, 263, 312, 313, 340, 370, 394, 599, 603, 627, 645, 707, 709, 954, 964, 1227, 1238, 1271, 1316], "q = (0, 0, 3/2)": [45, 45, 64, 64, 118, 145, 145, 175, 201, 201, 231, 236, 326, 326, 327, 327, 410, 422, 612, 612, 614, 614, 737, 743, 960, 978, 1223, 1223, 1223, 1223]}, "dispersion_cm-1": {"(ζ, 0, 0)": {"ζ = 0": [-93, -37, 0, 0, 0, 116, 149, 171, 178, 202, 202, 257, 257, 264, 385, 385, 395, 447, 595, 609, 629, 629, 696, 725, 953, 976, 1205, 1240, 1240, 1364], "ζ = 3/4": [-87, 47, 64, 80, 97, 103, 168, 173, 197, 204, 231, 245, 277, 306, 327, 340, 391, 421, 595, 617, 621, 636, 719, 722, 958, 965, 1223, 1230, 1251, 1284], "ζ = 3/2": [-128, -86, 37, 73, 103, 131, 174, 180, 191, 203, 210, 250, 272, 296, 336, 339, 372, 415, 583, 603, 620, 663, 709, 710, 955, 964, 1223, 1231, 1241, 1353]}, "(ζ, ζ, 0)": {"ζ = 0": [-93, -37, 0, 0, 0, 116, 149, 171, 178, 202, 202, 257, 257, 264, 385, 385, 395, 447, 595, 609, 629, 629, 696, 725, 953, 976, 1205, 1240, 1240, 1364], "ζ = 1/3*": [-81, -37, 73, 92, 132, 142, 174, 181, 194, 197, 215, 257, 276, 298, 320, 327, 377, 396, 589, 609, 624, 652, 708, 708, 958, 958, 1225, 1232, 1272, 1329], "ζ = 1/2": [-128, -86, 37, 73, 103, 131, 174, 180, 191, 203, 210, 250, 272, 296, 336, 339, 372, 415, 583, 603, 620, 663, 709, 710, 955, 964, 1223, 1231, 1241, 1353]}, "(0, 0, ζ)": {"ζ = 0": [-37, -37, 0, 0, 0, 149, 149, 176, 202, 202, 205, 257, 257, 264, 385, 385, 399, 447, 595, 595, 629, 629, 725, 754, 962, 976, 1205, 1205, 1240, 1240], "ζ = 3/4*": [23, 23, 50, 50, 79, 147, 147, 191, 199, 203, 203, 256, 276, 276, 369, 369, 396, 442, 600, 600, 625, 625, 729, 750, 960, 977, 1209, 1209, 1237, 1237], "ζ = 3/2": [45, 45, 64, 64, 118, 145, 145, 175, 201, 201, 231, 236, 326, 326, 327, 327, 410, 422, 612, 612, 614, 614, 737, 743, 960, 978, 1223, 1223, 1223, 1223]}}, "density_of_states": {"bin_width_cm-1": 100, "percent_of_modes": [9, 16, 15, 12, 3, 2, 11, 7, 0, 7, 0, 0, 11, 3], "percent_imaginary": 5.0}, "mean_frequency_cm-1": null, "zero_point_energy_meV_per_atom": null, "vibrational_entropy_J_per_K_mol_atoms": null, "isochoric_heat_capacity_J_per_K_mol_atoms": null}, "ground_state": {"method": "r²SCAN", "program": "our DFT code", "energy_above_hull_meV_per_atom": 149, "magnetic_order": "none"}, "notes_on_the_results": {"notes": ["There are imaginary modes at 7 of the 8 wavevectors that were calculated. The lowest calculated mode is 128i cm⁻¹ at q = (0, 1/2, 1). It has 58% of its kinetic energy on O and 29% on Ge. O moves furthest. So the crystal would distort at 0 K, unless zero-point motion prevents it. Heat can make such a structure stable, which harmonic phonons can't show.", "The sums over the modes don't count as values, since they need every mode to be real. With every imaginary mode, which is 5.0% of all, taken as a real one of the same size, the sums over the zone give a mean frequency of 487 cm⁻¹, a zero-point energy of 90.5 meV per atom, and at 298 K an entropy of 19.6 and a heat capacity of 16.5 J/(K·mol of atoms). The lowest gap in the spectrum runs from 447 to 583 cm⁻¹."]}, "run_times": {"this_property": ["Our DFT code, r²SCAN single point, 51 runs: from 7 s (10 atoms, 128 k-points) to 49 s (20 atoms, 64 k-points) on 4 vCPUs (AMD EPYC), summing to 23 min.", "Our DFT code, r²SCAN single point, 60 runs (40 atoms, 32 k-points): 12 to 25 s each on 16 vCPUs, summing to 18 min.", "Our DFT code, r²SCAN DFPT permittivity and Born charges with their ground state (10 atoms, 98 k-points, further k-points of its own for the field's response): 8 s on 16 vCPUs (AMD EPYC).", "phonopy, phonon spectrum and thermal properties from given force constants (10 atoms): 5 s on 4 vCPUs (Intel Xeon).", "phonopy, phonon density of states from given force constants (10 atoms): 3 s on 4 vCPUs (Intel Xeon).", "phonopy, phonon dispersion from given force constants (10 atoms): 1 s on 4 vCPUs (Intel Xeon).", "Together these used 6.4 vCPU-hours."]}}